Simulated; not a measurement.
{"material": "P2/c Lu₂WO₆(100) on Pnma MoO₃(100)", "family": "junctions of semiconductors and insulators", "design": {"substrate": "MoO3", "film": "Lu2WO6", "fit": 1}, "method": "One abrupt interface between two stoichiometric slabs in vacuum, at 0 K, with the film strained to the substrate. Indices are on the axes of each space group's standard setting. Each crystal was relaxed beforehand in r²SCAN+rVV10 in VASP. The learned potential PET-MAD ranked its faces and endings, and with D3 chose the arrangement, and but for magnetic metals and some other magnets set the film's thinning and inner displacements and each slab's far face, which DFT holds as they are. r²SCAN+rVV10 in our DFT code (PAW, 480 eV, dipole correction) relaxed up to 6 Å on each side of the interface, and the same atoms of each slab alone, for up to three pairs of endings. The values are those of the pair with the highest work of separation less the cost of its two cuts, which is the potential's less what the bare slabs gain in DFT. Band edges are those of the unstrained bulk crystals in HSE06, plus any spin–orbit shift from r²SCAN in VASP, lined up by the atoms' potentials in each slab's middle, and followed to the interface along any field there.", "check_against_measurements": {"summary": "The valence offsets were compared with published measurements on 103 pairs, whatever face was measured, and the conduction offsets on 40, many of them derived from measured gaps. They were 0.91 and 0.93 eV off (root mean square). Half of the valence offsets were within 0.38 eV, but 19 missed by over 1 eV, and the worst by 3.9 eV. Sorted afterwards, those with a face that is said to be made neutral by a partly filled plane, or with a warning of a field, did no better than predicting no change, and those with a gap of over 6 eV were about 1.2 eV off. The work and the dipole are unchecked. About a fifth of the library was added after this comparison: most of its magnets, ordered alloys and semimetals, every crystal of over 24 atoms, and those with Pr, Nd or a noble gas.", "properties": {"valence offset": {"bar": "missed, with a mean error in a change of 0.92 eV, against a bar of 0.35 and 1.76 for predicting no change", "least_change_taken_as_resolved": "0.95 eV"}, "conduction offset": {"bar": "missed, with a mean error in a change of 0.70 eV, against a bar of 0.35 and 1.42 for predicting no change", "least_change_taken_as_resolved": "0.95 eV"}}}, "known_limit": "Where our DFT code holds a lanthanide's 4f shell in the core, it uses pslibrary's PAW files with an added f projector. That projector was set by agreement with VASP, so a repeat in VASP isn't wholly independent.", "warnings": ["The 4f electrons of Lu are held in the core, as for a trivalent atom, by pslibrary's PAW files with an added f projector that was set by agreement with VASP.", "Only those faces of Lu₂WO₆ that have small cells were tried, so it may have one of lower energy.", "Nothing tests how far the two crystals would react in time, or whether this interface could be grown. Other faces, endings or oxygen contents can give very different values."], "caution": "Some of these results are doubtful; see the notes after them.", "substrate": {"formula": "MoO3", "space_group": "Pnma", "lattice_lengths_A": [13.616, 3.687, 3.901], "face": "(100)", "cells_in_the_ending": 1, "outer_planes_before_relaxing": "O, MoO at 1.8 Å, O at 2.2 Å", "on_the_relaxed_bare_face": "each element's outermost atom lies at a depth of 0.0 Å for O and 1.7 Å for Mo", "hse06_gap_eV": 3.2, "r2scan_rvv10_gap_without_spin_orbit_coupling_eV": 2.25, "spin_orbit_coupling_included": true, "bare_ionisation_energy_eV": 9.53, "bare_electron_affinity_eV": 6.32}, "film": {"formula": "Lu2WO6", "space_group": "P2/c", "lattice_lengths_A": [7.454, 5.209, 11.105], "face": "(100)", "cells_in_the_ending": 1, "outer_planes_before_relaxing": "LuO₂, O₂ at 1.1 Å, W₂O₂ at 1.7 Å, Lu₂O₂ at 2.2 Å (the cut goes through a plane of Lu₂O₄, and leaves it partly filled, with LuO₂)", "on_the_relaxed_bare_face": "each element's outermost atom lies at a depth of 0.0 Å for O, 0.6 Å for Lu and 1.5 Å for W", "note": "The lattice lengths are the unstrained crystal's, and the bare levels the strained film's.", "hse06_gap_eV": 4.74, "r2scan_rvv10_gap_without_spin_orbit_coupling_eV": 3.73, "spin_orbit_coupling_included": true, "bare_ionisation_energy_eV": 7.39, "bare_electron_affinity_eV": 2.65}, "fit": "1 cell of Lu₂WO₆(100) on 4 of MoO₃(100), with [010] along [011], in 57.5 Å² and 204 atoms; the film is strained by +4.1% and −4.4% in the plane and +0.5% along its normal", "values": {"valence_offset_eV": 2.12, "conduction_offset_eV": 3.66, "work_of_separation_J_per_m2": 0.4, "shortest_distance_across_A": 2.37, "interface_dipole_eV": -0.01, "alignment": "staggered (type II), with the lower conduction edge in MoO₃ and the higher valence edge in Lu₂WO₆"}, "standard_errors": {}, "definitions": {"valence_offset_eV": "The film's valence edge less the substrate's.", "conduction_offset_eV": "The film's conduction edge less the substrate's.", "work_of_separation_J_per_m2": "The energy to part the interface into two relaxed slabs, with the film still strained.", "shortest_distance_across_A": "The shortest distance between an atom of the substrate and one of the film.", "interface_dipole_eV": "How far joining raises the film's levels against the substrate's, from where a common vacuum level puts them."}, "search": ["the learned potential PET-MAD, with D3's dispersion, relaxed 32 placings of 2 pairs of endings, and has a work of separation of 0.70 J/m² for this one", "MoO₃ ends, before relaxing and in one cell of its face, in O, MoO at 1.8 Å, O at 2.2 Å", "Lu₂WO₆ ends, before relaxing and in one cell of its face, in LuO₂, O₂ at 1.1 Å, W₂O₂ at 1.7 Å, Lu₂O₂ at 2.2 Å (the cut goes through a plane of Lu₂O₄, and leaves it partly filled, with LuO₂)"], "other_endings": ["in the same DFT with Lu₂WO₆ ending in another arrangement of the same planes, which ranks 0.08 J/m² behind: valence offset +2.01 eV, conduction offset +3.54 eV, dipole −0.10 eV and work of separation 0.42 J/m², with a bare ionisation energy of 7.42 eV for Lu₂WO₆ and Lu–O nearest across (its joined cell's furthest atom, of O, moved 0.51 Å; less sure, for a rearranged bare slab)"], "bonding": "shortest distance across 2.37 Å (Lu–O, the film's atom first); contacts within 1.17 times their covalent radii and 0.7 Å of both atoms' shortest: Lu–O 3.5 per nm² at 2.37–2.51 Å", "structure": {"cell_A": [[3.687, 3.901, 0.0], [-7.374, 7.803, 0.0], [0.0, 0.0, 57.6]], "symbols": "O Mo O O O O Mo O O Mo O O O O Mo O O Mo O O O O Mo O O Mo O O O O Mo O O Mo O O O O Mo O O Mo O O O O Mo O O Mo O O O O Mo O O Mo O O O O Mo O O Mo O O O O Mo O O Mo O O O O Mo O O Mo O O O O Mo O O Mo O O O O Mo O O Lu O O O O O W W O O Lu Lu O O O O Lu Lu O O O O Lu Lu O O W W O O O O O O Lu Lu O O O O O O W W O O Lu Lu O O O O Lu Lu O O O O Lu Lu O O W W O O O O O O Lu Lu O O O O O O W W O O Lu Lu O O O O Lu Lu O O O O Lu Lu O O W W O O O O O Lu O", "substrate_atoms": 96, "positions_from_the_learned_potential_A": [[-2.77, 4.01, 7.14], [-2.77, 4.18, 8.79], [-2.77, 5.92, 9.01], [-0.93, 3.89, 9.33], [-2.77, 7.8, 11.17], [-0.93, 5.78, 11.47], [-0.92, 7.51, 11.7], [-0.92, 7.67, 13.36], [-2.77, 5.72, 13.96], [-2.77, 5.55, 15.62], [-2.77, 7.72, 15.85], [-0.92, 5.85, 16.16], [-2.77, 5.85, 17.98], [-0.92, 3.98, 18.28], [-0.92, 6.15, 18.51], [-0.92, 5.99, 20.17], [-2.77, 4.04, 20.77], [-2.75, 4.18, 22.42], [-2.81, 5.9, 22.68], [-0.92, 3.93, 23.01], [-2.79, 7.82, 24.92], [-0.93, 5.81, 25.4], [-0.92, 7.54, 25.32], [-0.94, 8.09, 26.94], [-2.77, 7.92, 7.14], [-2.77, 8.09, 8.79], [-2.77, 9.82, 9.01], [-0.93, 7.79, 9.33], [-6.46, 7.8, 11.17], [-4.61, 5.78, 11.47], [-4.61, 7.51, 11.7], [-4.61, 7.67, 13.36], [-2.77, 9.62, 13.96], [-2.77, 9.45, 15.62], [-6.45, 7.72, 15.85], [-4.61, 5.85, 16.16], [-2.77, 9.75, 17.98], [-0.92, 7.89, 18.28], [-4.61, 6.15, 18.51], [-4.61, 5.99, 20.17], [-2.77, 7.94, 20.77], [-2.78, 8.1, 22.42], [-2.71, 9.83, 22.67], [-0.93, 7.73, 23.07], [-6.45, 7.78, 24.95], [-4.6, 5.82, 24.9], [-4.62, 7.47, 25.4], [-4.55, 7.24, 27.1], [-6.45, 7.92, 7.14], [-6.45, 8.09, 8.79], [0.92, 2.02, 9.01], [-4.61, 7.79, 9.33], [0.92, 3.9, 11.17], [-4.61, 9.68, 11.47], [2.76, 3.61, 11.7], [2.77, 3.77, 13.36], [0.92, 1.82, 13.96], [0.92, 1.65, 15.62], [0.92, 3.82, 15.85], [-4.61, 9.75, 16.16], [0.92, 1.95, 17.98], [-4.61, 7.89, 18.28], [-4.61, 10.05, 18.51], [-4.61, 9.89, 20.17], [-6.45, 7.94, 20.77], [-6.48, 8.08, 22.43], [0.86, 2.01, 22.69], [-4.61, 7.88, 23.0], [0.92, 3.88, 24.93], [-4.63, 9.66, 25.42], [2.75, 3.61, 25.49], [2.75, 3.94, 27.13], [0.92, 4.01, 7.14], [0.92, 4.18, 8.79], [0.92, 5.92, 9.01], [2.76, 3.89, 9.33], [-2.77, 3.9, 11.17], [-0.93, 1.88, 11.47], [-0.92, 3.61, 11.7], [-0.92, 3.77, 13.36], [0.92, 5.72, 13.96], [0.92, 5.55, 15.62], [-2.77, 3.82, 15.85], [-0.92, 1.95, 16.16], [0.92, 5.85, 17.98], [2.77, 3.98, 18.28], [-0.92, 2.25, 18.51], [-0.92, 2.08, 20.17], [0.92, 4.04, 20.77], [0.94, 4.16, 22.43], [0.96, 5.89, 22.7], [2.77, 3.82, 23.01], [-2.75, 3.89, 24.92], [-0.92, 1.84, 25.12], [-0.91, 3.56, 25.44], [-0.95, 3.62, 27.11], [-1.04, 8.19, 50.46], [-3.19, 8.36, 49.87], [-3.81, 10.47, 49.67], [-5.3, 8.6, 49.46], [-2.09, 4.3, 49.68], [-3.79, 6.45, 48.99], [0.15, 2.61, 48.86], [1.99, 2.52, 48.57], [-3.7, 4.52, 48.99], [1.7, 4.46, 48.42], [-2.13, 8.75, 48.14], [-0.48, 4.61, 48.17], [-5.85, 7.04, 48.06], [-0.39, 6.84, 48.08], [-4.15, 10.71, 47.18], [-6.01, 9.1, 47.09], [-2.54, 5.03, 47.18], [-2.37, 7.17, 46.61], [-0.77, 1.31, 46.77], [-4.55, 7.12, 46.28], [-0.5, 3.51, 46.3], [0.99, 5.62, 45.75], [-2.77, 9.24, 45.54], [-2.49, 3.89, 45.25], [-4.86, 9.3, 45.22], [-0.91, 7.83, 45.13], [2.53, 3.8, 45.04], [-4.98, 5.97, 44.66], [0.64, 4.07, 44.66], [0.45, 2.14, 44.51], [-3.07, 6.13, 44.58], [-5.68, 7.53, 43.99], [-0.91, 4.8, 44.0], [0.65, 6.99, 43.15], [-4.06, 9.82, 43.13], [-1.54, 6.84, 43.06], [-0.2, 0.47, 43.02], [1.3, 4.21, 42.93], [-1.36, 9.19, 42.95], [-3.43, 7.58, 42.1], [-0.83, 2.5, 42.08], [-2.19, 5.16, 41.57], [-6.05, 8.98, 41.5], [-4.14, 9.14, 41.42], [-2.39, 3.23, 41.42], [2.88, 3.31, 40.97], [-0.6, 7.51, 40.95], [0.76, 3.41, 40.89], [-4.25, 5.86, 40.94], [0.81, 5.57, 40.48], [-2.63, 9.69, 40.46], [-4.58, 7.95, 39.84], [-1.25, 3.73, 39.82], [-1.11, 5.95, 39.41], [-6.73, 7.81, 39.43], [-3.26, 5.81, 39.01], [0.78, 2.23, 39.02], [2.4, 4.28, 38.37], [-1.52, 7.97, 38.39], [-1.22, 2.55, 37.95], [-3.58, 7.9, 37.91], [0.33, 6.54, 37.87], [-3.55, 10.16, 37.89], [-3.7, 4.62, 37.42], [1.92, 2.72, 37.42], [-5.64, 8.6, 37.27], [-1.8, 4.78, 37.34], [-4.41, 6.18, 36.75], [0.37, 3.45, 36.76], [1.93, 5.64, 35.91], [-2.79, 8.47, 35.89], [-0.27, 5.49, 35.83], [-6.29, 6.92, 35.78], [2.57, 2.86, 35.69], [-0.09, 7.84, 35.71], [-2.16, 6.23, 34.86], [0.44, 1.15, 34.84], [-0.99, 3.8, 34.4], [-4.76, 7.73, 34.26], [-2.85, 7.8, 34.18], [-1.09, 1.91, 34.19], [-3.2, 9.87, 33.73], [0.69, 6.02, 33.82], [-5.33, 9.89, 33.58], [-2.96, 4.46, 33.59], [2.27, 4.27, 33.07], [-1.38, 8.42, 33.29], [-3.3, 6.69, 32.58], [0.05, 2.51, 32.58], [0.4, 4.68, 31.96], [-5.47, 6.65, 32.19], [-1.74, 4.81, 31.81], [-5.33, 8.78, 31.69], [-3.73, 10.88, 30.78], [0.13, 7.08, 31.72], [0.11, 1.41, 30.64], [-1.9, 6.87, 30.82], [1.64, 5.54, 30.4], [-1.93, 9.03, 30.62], [-2.34, 3.58, 30.32], [-4.04, 9.31, 29.8], [-3.93, 7.42, 29.9], [-0.46, 3.49, 30.11], [-2.43, 5.28, 29.43], [-5.68, 9.51, 29.16], [-0.2, 7.26, 29.28], [-4.51, 5.52, 28.8], [-3.07, 9.61, 28.35]], "relaxed_positions_A": [[-2.77, 4.01, 7.14], [-2.77, 4.18, 8.79], [-2.77, 5.92, 9.01], [-0.93, 3.89, 9.33], [-2.77, 7.8, 11.17], [-0.93, 5.78, 11.47], [-0.92, 7.51, 11.7], [-0.92, 7.67, 13.36], [-2.77, 5.72, 13.96], [-2.77, 5.55, 15.62], [-2.77, 7.72, 15.85], [-0.92, 5.85, 16.16], [-2.77, 5.85, 17.98], [-0.92, 3.98, 18.28], [-0.92, 6.15, 18.51], [-0.92, 5.99, 20.17], [-2.77, 4.04, 20.77], [-2.76, 4.2, 22.43], [-2.8, 5.93, 22.65], [-0.92, 3.98, 22.98], [-2.77, 7.84, 24.75], [-0.93, 5.83, 25.32], [-0.92, 7.56, 25.23], [-0.92, 8.1, 26.84], [-2.77, 7.92, 7.14], [-2.77, 8.09, 8.79], [-2.77, 9.82, 9.01], [-0.93, 7.79, 9.33], [-6.46, 7.8, 11.17], [-4.61, 5.78, 11.47], [-4.61, 7.51, 11.7], [-4.61, 7.67, 13.36], [-2.77, 9.62, 13.96], [-2.77, 9.45, 15.62], [-6.45, 7.72, 15.85], [-4.61, 5.85, 16.16], [-2.77, 9.75, 17.98], [-0.92, 7.89, 18.28], [-4.61, 6.15, 18.51], [-4.61, 5.99, 20.17], [-2.77, 7.94, 20.77], [-2.78, 8.09, 22.43], [-2.73, 9.83, 22.64], [-0.92, 7.73, 22.99], [-6.45, 7.79, 24.89], [-4.6, 5.84, 24.81], [-4.61, 7.49, 25.33], [-4.52, 7.23, 27.01], [-6.45, 7.92, 7.14], [-6.45, 8.09, 8.79], [0.92, 2.02, 9.01], [-4.61, 7.79, 9.33], [0.92, 3.9, 11.17], [-4.61, 9.68, 11.47], [2.76, 3.61, 11.7], [2.77, 3.77, 13.36], [0.92, 1.82, 13.96], [0.92, 1.65, 15.62], [0.92, 3.82, 15.85], [-4.61, 9.75, 16.16], [0.92, 1.95, 17.98], [-4.61, 7.89, 18.28], [-4.61, 10.05, 18.51], [-4.61, 9.89, 20.17], [-6.45, 7.94, 20.77], [-6.47, 8.08, 22.43], [0.85, 2.02, 22.65], [-4.63, 7.88, 22.96], [0.91, 3.9, 24.87], [-4.62, 9.65, 25.33], [2.75, 3.61, 25.42], [2.73, 3.92, 27.06], [0.92, 4.01, 7.14], [0.92, 4.18, 8.79], [0.92, 5.92, 9.01], [2.76, 3.89, 9.33], [-2.77, 3.9, 11.17], [-0.93, 1.88, 11.47], [-0.92, 3.61, 11.7], [-0.92, 3.77, 13.36], [0.92, 5.72, 13.96], [0.92, 5.55, 15.62], [-2.77, 3.82, 15.85], [-0.92, 1.95, 16.16], [0.92, 5.85, 17.98], [2.77, 3.98, 18.28], [-0.92, 2.25, 18.51], [-0.92, 2.08, 20.17], [0.92, 4.04, 20.77], [0.93, 4.19, 22.43], [0.97, 5.93, 22.66], [2.76, 3.84, 22.99], [-2.75, 3.92, 24.75], [-0.92, 1.86, 25.08], [-0.93, 3.58, 25.37], [-1.01, 3.66, 27.03], [-1.03, 8.19, 50.33], [-3.18, 8.36, 49.74], [-3.8, 10.47, 49.55], [-5.29, 8.59, 49.33], [-2.08, 4.29, 49.55], [-3.78, 6.44, 48.86], [0.16, 2.6, 48.73], [2.0, 2.51, 48.44], [-3.69, 4.52, 48.86], [1.71, 4.46, 48.29], [-2.12, 8.74, 48.01], [-0.47, 4.61, 48.04], [-5.84, 7.04, 47.93], [-0.38, 6.84, 47.95], [-4.14, 10.71, 47.05], [-6.0, 9.1, 46.96], [-2.52, 5.02, 47.05], [-2.36, 7.17, 46.48], [-0.76, 1.3, 46.64], [-4.54, 7.11, 46.15], [-0.49, 3.51, 46.17], [1.0, 5.62, 45.62], [-2.76, 9.24, 45.41], [-2.48, 3.89, 45.12], [-4.85, 9.3, 45.09], [-0.9, 7.83, 45.01], [2.54, 3.8, 44.91], [-4.97, 5.97, 44.53], [0.65, 4.06, 44.53], [0.46, 2.14, 44.38], [-3.06, 6.12, 44.45], [-5.67, 7.53, 43.86], [-0.9, 4.8, 43.87], [0.66, 6.99, 43.02], [-4.05, 9.82, 43.0], [-1.53, 6.83, 42.94], [-0.19, 0.47, 42.89], [1.31, 4.21, 42.8], [-1.35, 9.19, 42.82], [-3.42, 7.57, 41.97], [-0.82, 2.49, 41.95], [-2.18, 5.15, 41.44], [-6.04, 8.98, 41.37], [-4.13, 9.13, 41.29], [-2.38, 3.23, 41.29], [2.89, 3.3, 40.84], [-0.59, 7.5, 40.82], [0.77, 3.4, 40.76], [-4.24, 5.85, 40.81], [0.82, 5.57, 40.35], [-2.62, 9.68, 40.33], [-4.56, 7.94, 39.71], [-1.24, 3.72, 39.69], [-1.1, 5.94, 39.28], [-6.72, 7.81, 39.3], [-3.25, 5.81, 38.88], [0.79, 2.22, 38.89], [2.42, 4.28, 38.24], [-1.51, 7.97, 38.26], [-1.21, 2.54, 37.83], [-3.57, 7.9, 37.78], [0.34, 6.54, 37.74], [-3.54, 10.15, 37.76], [-3.69, 4.62, 37.29], [1.93, 2.72, 37.29], [-5.63, 8.59, 37.14], [-1.79, 4.77, 37.21], [-4.4, 6.18, 36.62], [0.38, 3.45, 36.63], [1.94, 5.64, 35.78], [-2.78, 8.47, 35.76], [-0.26, 5.48, 35.7], [-6.28, 6.92, 35.65], [2.58, 2.86, 35.56], [-0.08, 7.84, 35.59], [-2.15, 6.22, 34.73], [0.45, 1.14, 34.71], [-0.99, 3.81, 34.28], [-4.76, 7.75, 34.12], [-2.84, 7.79, 34.07], [-1.08, 1.92, 34.08], [-3.19, 9.88, 33.61], [0.7, 6.03, 33.69], [-5.3, 9.9, 33.49], [-2.97, 4.45, 33.5], [2.29, 4.27, 32.94], [-1.38, 8.41, 33.15], [-3.3, 6.65, 32.47], [0.1, 2.53, 32.48], [0.43, 4.69, 31.88], [-5.45, 6.66, 32.11], [-1.71, 4.78, 31.71], [-5.26, 8.8, 31.57], [-3.68, 10.91, 30.66], [0.13, 7.06, 31.61], [0.13, 1.43, 30.6], [-1.91, 6.85, 30.76], [1.66, 5.54, 30.32], [-1.96, 9.01, 30.56], [-2.31, 3.57, 30.24], [-4.03, 9.31, 29.74], [-3.93, 7.4, 29.81], [-0.44, 3.5, 30.0], [-2.42, 5.29, 29.35], [-5.66, 9.51, 29.06], [-0.21, 7.29, 29.18], [-4.51, 5.5, 28.82], [-3.03, 9.57, 28.27]], "largest_force_eV_per_A": 0.447}, "notes_on_the_results": {"warnings": ["Lu₂WO₆'s bare levels, and so the dipole, are those of its partly filled plane, and may be far from a real surface's. So may the line-up, where the crystals hardly bond.", "The joined cell has rearranged, moving an atom of O in Lu₂WO₆ by 1.5 Å, and another search could end elsewhere.", "Alone, the slab of Lu₂WO₆ has rearranged, moving an atom of O by 1.4 Å, much as in the joined cell. Its bare levels are that slab's, and the work is measured against it.", "Relaxation hadn't settled in the joined cell (0.45 eV/Å)."]}, "run_times": ["structure search with the learned potential PET-MAD and D3 (204 atoms): 930 s on 16 vCPUs (AMD EPYC).", "r²SCAN+rVV10 potentials and edges of a bulk crystal in our DFT code (16 atoms): 6 s on 16 vCPUs (AMD EPYC).", "HSE06 band edges of a bulk crystal in our DFT code (16 atoms): 13 s on 16 vCPUs (Intel Xeon).", "r²SCAN+rVV10 potentials and edges of a bulk crystal in our DFT code (36 atoms): 31 s on 16 vCPUs (AMD EPYC).", "HSE06 band edges of a bulk crystal in our DFT code (36 atoms): 98 s on 60 vCPUs (AMD EPYC).", "r²SCAN+rVV10 relaxation of a slab in our DFT code, 8 runs (108 to 204 atoms): 344 to 15,402 s each on 16 vCPUs (AMD EPYC, Intel Xeon).", "r²SCAN+rVV10 single point of a slab in our DFT code, 4 runs (108 to 204 atoms): 100 to 2,476 s each on 16 vCPUs (AMD EPYC, Intel Xeon).", "r²SCAN+rVV10 relaxation of a slab in our DFT code (96 atoms): 246 s on 16 vCPUs (AMD EPYC).", "r²SCAN+rVV10 single point of a slab in our DFT code (96 atoms): 44 s on 16 vCPUs (Intel Xeon)."]}